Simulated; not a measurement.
{"formula": "Sr6Ga2RuO12", "space_group": "C2/m", "property": "magnetic ground state among collinear orders", "method": {"name": "r²SCAN", "program": "dft", "known_error": "On insulators without a U in our tests, it told rightly whether a magnet has a net moment or is an antiferromagnet in 124 of 135, missed measured ordered moments by 0.4 μB on average, and gave an order to 9 of 22 that really have none. Its competing phases and elements may have used one too. Put on one zero, their energies agreed within 0.13 meV per atom in nine of ten, but about one magnetic run in fifty ended in another state."}, "notes": ["The moments are spins alone, and a site's is that within a sphere whose radius is about 0.4 of its atom's shortest bond. That holds only a third to three quarters of a 4d or 5d ion's spin.", "A label such as O2 counts that element's sites, in the structure's order."], "caution": "Some of these results are doubtful; see the notes after them.", "values": {"magnetic_order": "antiferromagnetic", "kind_of_order_is_decided_in_this_method": true, "net_moment_μB_per_formula_unit": 0.0, "site_moments_μB": {"Ru": [1.05, -1.05], "O2": [0.06, -0.06], "O3": [0.04, -0.04], "O4": [0.04, -0.04], "O5": [0.16, -0.16, 0.03, -0.03]}, "list_of_orders": [{"order": "the ground state's order (spins opposed in all of the Ru–Ru pairs at 5.51 Å, all at 6.82 Å and half at 8.72 Å)", "energy_meV_per_magnetic_atom": -0.6}, {"order": "parallel spins", "energy_meV_per_magnetic_atom": 0}, {"order": "spins opposed in all of the Ru–Ru pairs at 5.51 Å, none at 6.82 Å and half at 8.72 Å", "energy_meV_per_magnetic_atom": 2.4}, {"order": "spins opposed in none of the Ru–Ru pairs at 5.51 Å, half at 6.82 Å and half at 8.72 Å", "energy_meV_per_magnetic_atom": 7.7}]}, "structure": {"cell": {"a": 16.57, "b": 5.521, "c": 6.813, "beta": 113.8}, "sites": [["Sr", "4i", 0.1244, 0, 0.7182], ["Sr", "4i", 0.2196, 0, 0.2877], ["Sr", "4i", 0.4522, 0, 0.7078], ["Ga", "4i", 0.3301, 0, 0.999], ["Ru", "2a", 0, 0, 0], ["O", "4e", 0.25, 0.25, 0], ["O", "4i", 0.0522, 0, 0.3137], ["O", "4i", 0.2855, 0, 0.6819], ["O", "4i", 0.3907, 0, 0.3169], ["O", "8j", 0.0808, 0.2445, 0.9995]], "relaxed_in": "r²SCAN", "starting_structure": "a guess, made by putting other elements into another crystal's structure, and relaxing or resizing it with learned potentials"}, "ground_state": {"method": "r²SCAN", "program": "dft", "energy_above_hull_meV_per_atom": 17}, "notes_on_the_results": {"notes": ["By their coarse meshes of k-points, the list's energies can be several meV off.", "Spins are opposed in all of the Ru–Ru pairs at 5.52 Å and in all at 6.81 Å. The spins form alternating (1 1 −1) layers, 4.3 Å apart.", "This is the lowest state found from eight collinear starts. The list's distances and energies, per Ru, are from rougher runs with fewer k-points, on the structure to which parallel spins first relaxed. With the two compared states relaxed and with the full k-points, this state lies 13.9 meV per Ru below parallel spins. The list leaves out further states, from +8.2 up.", "Parallel spins gain 16.7 meV per Ru by a distortion that changes the crystal's symmetry, to which an opposed order led, and the comparison allows for that.", "In its magnetic order, a distortion strains the crystal by up to 0.7% and shifts atoms by up to 0.04 Å, which is averaged out in the structure that is given. Before that averaging, Ru has 6 O (2 at 1.88, 2 at 1.93 and 2 at 1.96 Å).", "Without a U, the gap in r²SCAN of a compound with moments on an open d shell can be several times too narrow.", "The ground state leaves out spin–orbit coupling, which is strong on Ru, and can change or remove the moments, and with them the order and any gap."]}}